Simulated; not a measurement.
{"material": "amorphous Si₈₈Mg₆Sr₆ oxide", "family": "silicate, aluminate and oxynitride glasses", "design": {"Al": 0, "Mg": 6, "Sr": 6, "La": 0, "Y": 0, "Sc": 0, "Ta": 0, "Ti": 0, "nitrogen": 0}, "nominal_atomic_percent": {"Si": 30.56, "Mg": 2.08, "Sr": 2.08, "O": 65.28}, "method": "One small cell of this glass, which a learned potential quenched from the melt. r²SCAN in the DFT code relaxed the atoms without spin, in a cell whose volume the potential had set, and HSE06 was run on the result. A gap lies between a cell's highest filled and lowest empty levels at Γ, so tail and defect states count. The formation energy is from the elements' crystals and O₂ and N₂ molecules, with no correction. The quench is many orders of magnitude faster than any real melt's, and the glass has no hydrogen or pores, so a deposited film may be denser or lighter. This composition may crystallise or unmix when it is really melted.", "check_against_measurements": "None of these values has been checked against measurements.", "atoms_in_the_cell": {"Mg": 1, "O": 53, "Si": 25, "Sr": 2}, "shows_crystalline_order": false, "formation_energy_ev_per_atom": -2.933, "r2scan_gap_ev": 4.457, "hse06_gap_ev": 5.491, "relaxation": {"converged": true, "steps": 7, "energy_change_ev": -0.132, "largest_force_left_ev_per_angstrom": 0.061}, "structure_from_the_learned_potential": {"cubic_cell_side_angstrom": 10.688, "positions_angstrom": {"Mg": [[7.226, 9.517, 2.016]], "O": [[7.852, 6.951, 4.585], [3.112, 8.34, 2.81], [8.505, 9.875, 6.184], [4.939, 9.415, 9.579], [2.488, 3.585, 9.23], [5.091, 3.254, 9.525], [4.149, 4.798, 7.557], [1.456, 8.065, 5.764], [10.302, 3.233, 7.052], [1.012, 5.244, 5.898], [2.427, 7.202, 0.614], [6.341, 3.28, 1.248], [10.613, 3.231, 9.646], [8.225, 3.142, 8.595], [9.964, 9.353, 4.09], [3.675, 8.088, 7.569], [7.682, 5.406, 2.361], [3.008, 4.833, 1.758], [5.461, 7.685, 3.994], [7.522, 10.247, 3.707], [10.424, 9.914, 9.905], [8.715, 3.803, 0.555], [7.029, 10.212, 8.31], [4.009, 2.356, 1.073], [4.782, 6.687, 1.683], [8.735, 5.441, 7.26], [5.882, 5.755, 5.791], [1.849, 2.708, 5.834], [9.364, 1.185, 4.684], [4.021, 4.029, 5.05], [10.405, 3.482, 4.446], [2.236, 9.419, 9.126], [5.969, 1.015, 10.458], [8.602, 7.904, 2.253], [0.601, 8.132, 2.178], [8.92, 1.339, 10.419], [4.023, 5.552, 10.059], [3.501, 6.557, 5.539], [1.888, 9.924, 0.883], [3.912, 1.33, 5.154], [1.553, 1.157, 9.72], [2.634, 2.747, 3.314], [5.946, 0.04, 6.014], [8.177, 2.962, 3.109], [6.525, 8.206, 6.474], [7.639, 9.767, 10.68], [3.856, 0.062, 7.552], [9.562, 10.161, 1.606], [8.078, 3.243, 5.808], [10.041, 6.212, 3.606], [5.403, 9.247, 1.788], [3.738, 9.353, 5.337], [1.495, 2.9, 0.952]], "Si": [[3.12, 2.684, 4.859], [3.705, 9.414, 8.493], [3.591, 6.066, 0.816], [3.0, 8.06, 6.061], [6.989, 9.752, 6.757], [2.064, 8.478, 1.566], [5.391, 2.46, 0.224], [0.569, 3.727, 5.849], [4.751, 8.069, 2.588], [9.081, 2.897, 9.953], [8.557, 6.488, 3.176], [4.369, 5.263, 6.042], [3.934, 4.284, 9.053], [7.736, 3.86, 1.835], [8.777, 10.391, 4.635], [1.383, 2.727, 10.026], [6.381, 7.171, 5.213], [9.153, 10.485, 0.052], [8.777, 3.867, 7.201], [2.826, 3.183, 1.792], [9.919, 8.872, 2.556], [6.311, 10.285, 9.76], [1.328, 10.31, 10.079], [8.957, 2.738, 4.517], [4.33, 0.029, 5.98]], "Sr": [[9.996, 7.068, 6.111], [1.686, 6.112, 3.789]]}}, "structure_relaxed_by_dft": {"cubic_cell_side_angstrom": 10.688, "positions_angstrom": {"Mg": [[7.228, 9.471, 2.014]], "O": [[7.851, 6.947, 4.584], [3.12, 8.366, 2.797], [8.499, 9.854, 6.172], [4.914, 9.437, 9.594], [2.519, 3.579, 9.259], [5.13, 3.314, 9.509], [4.131, 4.821, 7.554], [1.455, 8.043, 5.773], [10.288, 3.206, 7.071], [1.023, 5.211, 5.925], [2.415, 7.207, 0.626], [6.371, 3.278, 1.224], [10.643, 3.267, 9.655], [8.234, 3.14, 8.639], [9.983, 9.361, 4.095], [3.663, 8.094, 7.582], [7.686, 5.392, 2.372], [3.015, 4.827, 1.729], [5.473, 7.709, 3.975], [7.524, 10.177, 3.703], [10.415, 9.908, 9.908], [8.762, 3.806, 0.588], [6.99, 10.203, 8.267], [4.026, 2.374, 1.026], [4.772, 6.694, 1.688], [8.729, 5.403, 7.26], [5.889, 5.74, 5.774], [1.827, 2.681, 5.809], [9.339, 1.168, 4.69], [3.989, 4.045, 5.063], [10.357, 3.491, 4.49], [2.209, 9.431, 9.083], [5.964, 1.048, 10.39], [8.611, 7.881, 2.258], [0.601, 8.148, 2.184], [8.967, 1.356, 10.456], [4.018, 5.593, 10.047], [3.53, 6.585, 5.534], [1.891, 9.917, 0.857], [3.928, 1.341, 5.141], [1.545, 1.161, 9.725], [2.676, 2.757, 3.303], [5.959, 0.039, 5.949], [8.166, 2.94, 3.121], [6.5, 8.208, 6.449], [7.624, 9.801, 10.655], [3.901, 0.061, 7.545], [9.509, 10.139, 1.61], [8.052, 3.2, 5.839], [10.045, 6.193, 3.63], [5.405, 9.252, 1.769], [3.721, 9.361, 5.356], [1.5, 2.881, 0.971]], "Si": [[3.114, 2.687, 4.865], [3.705, 9.428, 8.483], [3.583, 6.074, 0.813], [2.989, 8.062, 6.075], [6.977, 9.745, 6.709], [2.06, 8.484, 1.573], [5.411, 2.494, 0.189], [0.552, 3.705, 5.872], [4.753, 8.083, 2.575], [9.111, 2.917, 9.97], [8.572, 6.472, 3.194], [4.369, 5.28, 6.035], [3.945, 4.316, 9.054], [7.757, 3.847, 1.853], [8.772, 10.367, 4.627], [1.395, 2.734, 10.045], [6.379, 7.169, 5.2], [9.15, 10.493, 0.058], [8.766, 3.839, 7.214], [2.852, 3.185, 1.78], [9.908, 8.867, 2.572], [6.295, 10.302, 9.719], [1.317, 10.308, 10.064], [8.931, 2.72, 4.546], [4.345, 0.033, 5.964]], "Sr": [[9.995, 7.043, 6.195], [1.663, 6.122, 3.854]]}}, "run_times": ["a learned potential's quench at 7 K/ps in LAMMPS, 4 melts to a run, 4 runs (398 to 400 atoms): 3,316 to 4,200 s each on 4 vCPUs (AMD EPYC).", "a learned potential's quench of 6 small cells in LAMMPS (80 atoms): 248 s on 4 vCPUs (AMD EPYC).", "r²SCAN relaxation, 6 runs (80 to 81 atoms): 29 to 106 s each on 16 vCPUs (AMD EPYC, Intel Xeon).", "r²SCAN single point, 6 runs (80 to 81 atoms): 6 to 16 s each on 16 vCPUs (AMD EPYC, Intel Xeon).", "HSE06 single point, 6 runs (80 to 81 atoms): 19 to 41 s each on 16 vCPUs (Intel Xeon)."]}